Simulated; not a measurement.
{"formula": "BaBi2Al4O12", "space_group": "I4/m", "property": "elastic stiffness", "method": {"name": "r²SCAN, from the stresses under strains of about 1% with the atoms relaxed, at 0 K", "program": "dft", "known_error": "In our tests of r²SCAN on semiconductors and insulators without moments, the bulk modulus was typically 6% from the measured one (167 crystals), and the shear modulus 4%, mostly too high (57)."}, "notes": ["The constants are the independent ones, in Voigt's notation, with x along a and y in the plane of a and b.", "The first three moduli are a polycrystal's, as Hill's means of Reuss's and Voigt's bounds, and they give the sound speeds and the Debye temperature. The hydrostatic bulk modulus is a single crystal's, in the limit of zero pressure. The minimum conductivity is Cahill's estimate of what vibrations alone would carry in the same solid fully disordered, at high temperature, and isn't the crystal's.", "An elastically stable crystal can still have unstable vibrations.", "The values leave out spin–orbit coupling.", "The remaining notes are on the crystal's structure and ground state.", "The gap in r²SCAN is typically 20 to 30% too narrow, by our tests."], "caution": "Some of these results are doubtful; see the notes after them.", "values": {"bulk_modulus_GPa": 145, "shear_modulus_GPa": 55.0, "young_modulus_GPa": 146, "poisson_ratio": 0.33, "elastically_stable": true, "elastic_constants_GPa": {"C11": 186, "C12": 136, "C13": 85.8, "C33": 329, "C44": 84.9, "C66": 68.2, "C16": 28.5}, "density_g_per_cm3": 6.27, "hydrostatic_bulk_modulus_GPa": 143, "bulk_modulus_bounds_GPa": [143, 146], "shear_modulus_bounds_GPa": [36.2, 73.8], "universal_anisotropy_index": 5.2, "bulk_over_shear_modulus": 2.63, "young_moduli_along_x_y_z_GPa": [47.7, 47.7, 283], "linear_compressibilities_along_x_y_z_per_TPa": [2.67, 2.67, 1.65], "longitudinal_sound_speed_km_per_s": 5.89, "transverse_sound_speed_km_per_s": 2.96, "mean_sound_speed_km_per_s": 3.32, "debye_temperature_K": 433, "minimum_lattice_thermal_conductivity_W_per_m_K": 1.3}, "structure": {"cell": {"a": 10.027, "c": 9.006}, "sites": [["Ba", "4e", 0, 0, 0.2158], ["Bi", "8h", 0.1562, 0.3523, 0], ["Al", "16i", 0.1506, 0.6693, 0.166], ["O", "8h", 0.1435, 0.8008, 0], ["O", "8h", 0.152, 0.5573, 0], ["O", "16i", 0.0345, 0.3277, 0.1855], ["O", "16i", 0.1589, 0.7988, 0.3279]], "relaxed_in": "r²SCAN", "starting_structure": "a guess, made by putting other elements into another crystal's structure, and relaxing or resizing it with learned potentials"}, "ground_state": {"method": "r²SCAN", "program": "dft", "energy_above_hull_meV_per_atom": 11, "magnetic_order": "none"}, "notes_on_the_results": {"notes": ["The crystal is so anisotropic that its polycrystal's shear modulus, and what follows from that, is only a rough guide."]}, "run_times": {"this_property": ["r²SCAN relaxation in a fixed cell for the elastic constants, 5 runs (38 atoms, 45 k-points): from 15 s (2 steps) to 44 s (5 steps) on 16 vCPUs (AMD EPYC), summing to 2.5 min."]}}